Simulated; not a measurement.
{"formula": "CeRhSe3", "space_group": "Pnma", "property": "band gap", "method": {"name": "HSE06, without phonons or spin–orbit coupling", "program": "dft", "known_error": "We have no test on such magnets, and in our tests on 44 magnetic insulators of 3d metals HSE06 missed the measured gap by 0.7 eV on average."}, "notes": ["Whether the gap is direct is judged in the zone of the magnetic cell, which is twice as large as the crystal's primitive cell and folds its bands.", "The remaining notes are on the crystal's structure and ground state.", "r²SCAN leaves the 4f electron of trivalent Ce at the Fermi level, which can make an insulator a metal. A partly filled 4f shell has several states in r²SCAN, and a calculation can end in one that is up to 0.1 eV per atom above the lowest.", "r²SCAN can choose the wrong magnetic order, or give one to a crystal that really has none."], "caution": "The crystal's structure or ground state is in some doubt; see the notes after the results.", "structure": {"cell": {"a": 8.149, "b": 3.975, "c": 13.523}, "sites": [["Ce", "4c", 0.1045, 0.25, 0.1714], ["Rh", "4c", 0.3282, 0.25, 0.9512], ["Se", "4c", 0.0002, 0.25, 0.3983], ["Se", "4c", 0.1796, 0.25, 0.7875], ["Se", "4c", 0.3462, 0.25, 0.5016]], "relaxed_in": "r²SCAN", "starting_structure": "a guess, made by putting other elements into another crystal's structure, and relaxing or resizing it with learned potentials"}, "values": {"band_gap_eV": 0.74, "gap_type": "direct", "least_direct_gap_eV": 0.74}, "ground_state": {"method": "r²SCAN", "program": "dft", "energy_above_hull_meV_per_atom": 0, "band_gap_eV": 0.39, "magnetic_order": "antiferromagnetic", "kind_of_order_is_decided_in_this_method": false}, "notes_on_the_results": {"notes": ["The remaining notes are on the crystal's structure and ground state.", "The magnetic order is undecided, since the states that were compared may fill their orbitals differently."]}, "run_times": {"this_property": ["HSE06 single point with band energies, 2 runs (40 atoms, 6 k-points, bands at 2 k-points, spin-polarised): 17 to 53 min each on 32 vCPUs.", "PBEsol+U single point, with its SCF unconverged, 2 runs (40 atoms, 4 k-points, spin-polarised): 4.0 to 7.6 min each on 4 vCPUs (AMD EPYC).", "PBEsol+U single point (40 atoms, 4 k-points, spin-polarised): 16 min on 16 vCPUs (Intel Xeon).", "PBEsol+U single point (40 atoms, 4 k-points, spin-polarised): 1.8 min on 4 vCPUs (AMD EPYC).", "PBEsol+U search for the lowest filling of the orbitals (40 atoms, 4 k-points, spin-polarised, light settings): 5.0 min on 16 vCPUs (Intel Xeon).", "Together these used 44 vCPU-hours."]}}